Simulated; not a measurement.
{"material": "Fddd Ag₂SeO₄(001) on R-3m RbHoO₂(0001)", "family": "junctions of semiconductors and insulators", "design": {"substrate": "RbHoO2", "film": "Ag2SeO4", "fit": 1}, "method": "One abrupt interface between two stoichiometric slabs in vacuum, at 0 K, with the film strained to the substrate. Indices are on the axes of each space group's standard setting. Each crystal was relaxed beforehand in r²SCAN+rVV10 in VASP. The learned potential PET-MAD ranked its faces and endings, and with D3 chose the arrangement, and but for magnetic metals and some other magnets set the film's thinning and inner displacements and each slab's far face, which DFT holds as they are. r²SCAN+rVV10 in our DFT code (PAW, 480 eV, dipole correction) relaxed up to 6 Å on each side of the interface, and the same atoms of each slab alone, for up to three pairs of endings. The values are those of the pair with the highest work of separation less the cost of its two cuts, which is the potential's less what the bare slabs gain in DFT. Band edges are those of the unstrained bulk crystals in HSE06, plus any spin–orbit shift from r²SCAN in VASP, lined up by the atoms' potentials in each slab's middle, and followed to the interface along any field there.", "check_against_measurements": {"summary": "The valence offsets were compared with published measurements on 103 pairs, whatever face was measured, and the conduction offsets on 40, many of them derived from measured gaps. They were 0.91 and 0.93 eV off (root mean square). Half of the valence offsets were within 0.38 eV, but 19 missed by over 1 eV, and the worst by 3.9 eV. Sorted afterwards, those with a face that is said to be made neutral by a partly filled plane, or with a warning of a field, did no better than predicting no change, and those with a gap of over 6 eV were about 1.2 eV off. The work and the dipole are unchecked. About a fifth of the library was added after this comparison: most of its magnets, ordered alloys and semimetals, every crystal of over 24 atoms, and those with Pr, Nd or a noble gas.", "properties": {"valence offset": {"bar": "missed, with a mean error in a change of 0.92 eV, against a bar of 0.35 and 1.76 for predicting no change", "least_change_taken_as_resolved": "0.95 eV"}, "conduction offset": {"bar": "missed, with a mean error in a change of 0.70 eV, against a bar of 0.35 and 1.42 for predicting no change", "least_change_taken_as_resolved": "0.95 eV"}}}, "known_limit": "Where our DFT code holds a lanthanide's 4f shell in the core, it uses pslibrary's PAW files with an added f projector. That projector was set by agreement with VASP, so a repeat in VASP isn't wholly independent. Our DFT code often warns that a k-mesh, which is shifted off Γ, lacks the crystal's symmetry. For 107 bulk crystals with that warning, the HSE06 gaps were within 0.1 eV of VASP's. Its effect on the slabs is untested.", "warnings": ["The 4f electrons of Ho are held in the core, as for a trivalent atom, by pslibrary's PAW files with an added f projector that was set by agreement with VASP.", "Nothing tests how far the two crystals would react in time, or whether this interface could be grown. Other faces, endings or oxygen contents can give very different values."], "caution": "Some of these results are doubtful; see the notes after them.", "substrate": {"formula": "RbHoO2", "space_group": "R-3m", "lattice_lengths_A": [3.446, 3.446, 19.424], "face": "(0001)", "cells_in_the_ending": 2, "outer_planes_before_relaxing": "Rb, O₂ at 2.1 Å", "on_the_relaxed_bare_face": "each element's outermost atom lies at a depth of 0.0 Å for Rb, 1.8 Å for O and 2.9 Å for Ho", "hse06_gap_eV": 5.06, "r2scan_rvv10_gap_without_spin_orbit_coupling_eV": 4.07, "spin_orbit_coupling_included": true, "bare_ionisation_energy_eV": 2.21, "bare_electron_affinity_eV": -2.85}, "film": {"formula": "Ag2SeO4", "space_group": "Fddd", "lattice_lengths_A": [5.957, 10.39, 12.924], "face": "(001)", "cells_in_the_ending": 1, "outer_planes_before_relaxing": "O₂, Ag₂Se at 1.0 Å, O₂ at 1.9 Å", "on_the_relaxed_bare_face": "each element's outermost atom lies at a depth of 0.0 Å for O, 0.9 Å for Se and 1.0 Å for Ag", "note": "The lattice lengths are the unstrained crystal's, and the bare levels the strained film's.", "hse06_gap_eV": 2.03, "r2scan_rvv10_gap_without_spin_orbit_coupling_eV": 0.72, "spin_orbit_coupling_included": true, "bare_ionisation_energy_eV": 7.28, "bare_electron_affinity_eV": 5.25}, "fit": "2 cells of Ag₂SeO₄(001) on 6 of RbHoO₂(0001), with [100] along [1-100], in 61.7 Å² and 170 atoms; the film is strained by +0.2% and −0.5% in the plane and +0.2% along its normal", "values": {"valence_offset_eV": -0.99, "conduction_offset_eV": -4.02, "work_of_separation_J_per_m2": 0.49, "shortest_distance_across_A": 2.96, "interface_dipole_eV": 4.08, "alignment": "staggered (type II), with the lower conduction edge in Ag₂SeO₄ and the higher valence edge in RbHoO₂"}, "standard_errors": {"valence_offset_eV": 0.2, "conduction_offset_eV": 0.2, "interface_dipole_eV": 0.2}, "definitions": {"valence_offset_eV": "The film's valence edge less the substrate's.", "conduction_offset_eV": "The film's conduction edge less the substrate's.", "work_of_separation_J_per_m2": "The energy to part the interface into two relaxed slabs, with the film still strained.", "shortest_distance_across_A": "The shortest distance between an atom of the substrate and one of the film.", "interface_dipole_eV": "How far joining raises the film's levels against the substrate's, from where a common vacuum level puts them.", "standard_errors": "Rough allowances for tied endings, a field in a slab, charge in r²SCAN's bands or a semimetal's gap on the k-mesh. They aren't statistical, and leave out the method's own error."}, "search": ["the learned potential PET-MAD, with D3's dispersion, relaxed 32 placings, and has a work of separation of 0.71 J/m² for this one", "RbHoO₂(0001) is made neutral by a partly filled outer plane, and ends, before relaxing and in 2 cells of its face, in Rb, O₂ at 2.1 Å", "Ag₂SeO₄ ends, before relaxing and in one cell of its face, in O₂, Ag₂Se at 1.0 Å, O₂ at 1.9 Å", "the potential has no spin, and was given Y in place of Ho"], "other_endings": [], "bonding": "shortest distance across 2.96 Å (O–Rb, the film's atom first); contacts within 1.17 times their covalent radii and 0.7 Å of both atoms' shortest: O–Rb 9.7 per nm² at 2.96–3.17 Å, Se–Rb 1.6 per nm² at 3.58 Å, Ag–Rb 3.2 per nm² at 3.66–3.69 Å", "structure": {"cell_A": [[-5.168, -2.984, 0.0], [5.168, -8.952, 0.0], [0.0, 0.0, 57.6]], "symbols": "Rb O O Ho Ho O O Rb Rb O O Ho Ho O O Rb Rb O O Ho Ho O O Rb Rb O O Ho Ho O O Rb Rb O O Ho Ho O O Rb Rb O O Ho Ho O O Rb Rb O O Ho Ho O O Rb Rb O O Ho Ho O O Rb Rb O O Ho Ho O O Rb O O Ag Ag Se O O O O Ag Ag Se O O O O Ag Ag Se O O O O Ag Ag Se O O O O Ag Ag Se O O O O Ag Ag Se O O O O Ag Ag Se O O O O Ag Ag Se O O O O Ag Ag Se O O O O Ag Ag Se O O O O Ag Ag Se O O O O Ag Ag Se O O O O Ag Ag Se O O O O Ag Ag Se O O", "substrate_atoms": 72, "positions_from_the_learned_potential_A": [[-0.13, -6.04, 7.29], [-1.68, -6.94, 9.24], [1.66, -7.0, 9.13], [1.73, -4.97, 10.23], [-0.02, -7.96, 10.37], [0.02, -5.95, 11.5], [3.41, -5.99, 11.45], [1.72, -6.96, 13.55], [-1.72, -6.96, 13.55], [-0.0, -7.96, 15.65], [1.72, -4.97, 15.65], [-1.72, -8.95, 16.79], [-0.0, -5.97, 16.79], [1.72, -6.96, 17.92], [-1.72, -6.96, 17.92], [1.72, -4.97, 20.02], [-0.0, -7.96, 20.02], [-0.02, -5.98, 22.0], [-1.69, -8.93, 22.05], [-1.74, -6.97, 23.31], [1.73, -6.96, 23.19], [1.67, -5.0, 24.29], [0.06, -7.92, 24.38], [0.03, -5.97, 26.36], [-1.85, -3.06, 7.29], [-3.41, -3.95, 9.24], [-0.07, -4.01, 9.13], [0.0, -1.98, 10.23], [-1.74, -4.98, 10.37], [-1.7, -2.97, 11.5], [1.68, -3.0, 11.45], [-0.0, -3.98, 13.55], [-3.45, -3.98, 13.55], [-1.72, -4.97, 15.65], [-0.0, -1.99, 15.65], [-3.45, -5.97, 16.79], [-1.72, -2.98, 16.79], [-0.0, -3.98, 17.92], [-3.45, -3.98, 17.92], [-0.0, -1.99, 20.02], [-1.72, -4.97, 20.02], [-1.74, -3.0, 21.99], [-3.42, -5.95, 22.04], [-3.46, -3.99, 23.3], [0.01, -3.98, 23.18], [-0.05, -2.01, 24.28], [-1.68, -4.95, 24.37], [-1.65, -2.95, 26.26], [1.59, -9.03, 7.29], [0.04, -9.92, 9.24], [3.38, -9.98, 9.13], [3.45, -7.95, 10.23], [1.71, -10.95, 10.37], [1.74, -8.94, 11.5], [5.13, -8.97, 11.45], [3.45, -9.95, 13.55], [-0.0, -9.95, 13.55], [1.72, -10.94, 15.65], [3.45, -7.96, 15.65], [-0.0, -11.94, 16.79], [1.72, -8.95, 16.79], [3.45, -9.95, 17.92], [-0.0, -9.95, 17.92], [3.45, -7.96, 20.02], [1.72, -10.94, 20.02], [1.7, -8.96, 21.99], [0.03, -11.92, 22.04], [-0.01, -9.95, 23.32], [3.46, -9.94, 23.17], [3.41, -7.98, 24.28], [1.78, -10.9, 24.36], [1.92, -8.85, 26.34], [-3.6, -4.36, 50.31], [-1.07, -6.47, 50.31], [-1.49, -4.04, 49.32], [1.99, -3.79, 49.32], [0.25, -6.9, 49.41], [0.64, -5.58, 48.47], [-0.13, -2.27, 48.47], [-2.7, -6.74, 46.98], [-1.97, -4.1, 46.98], [-0.62, -2.3, 46.12], [1.11, -5.54, 46.12], [-2.34, -5.41, 46.04], [-3.62, -4.99, 45.09], [-1.06, -5.83, 45.08], [-1.05, -2.85, 43.79], [1.56, -4.99, 43.79], [1.17, -2.55, 42.82], [-0.67, -5.29, 42.82], [2.84, -5.41, 42.82], [-2.03, -7.07, 41.86], [-2.63, -3.76, 41.86], [-0.05, -5.25, 40.54], [0.55, -2.59, 40.54], [-3.26, -3.79, 39.58], [-1.42, -7.03, 39.58], [0.25, -3.92, 39.58], [-1.03, -3.5, 38.61], [1.53, -4.34, 38.6], [-3.63, -4.34, 37.31], [-1.03, -6.48, 37.31], [-1.41, -4.05, 36.34], [1.91, -3.79, 36.34], [0.25, -6.9, 36.34], [0.55, -5.58, 35.38], [-0.05, -2.26, 35.38], [-2.63, -6.74, 34.06], [-2.03, -4.09, 34.06], [-0.67, -2.33, 33.1], [1.22, -5.45, 33.06], [-2.32, -5.41, 33.13], [-3.62, -5.03, 32.16], [-0.98, -5.82, 32.2], [-1.08, -3.0, 30.72], [1.51, -4.93, 30.46], [1.23, -2.54, 29.91], [-0.82, -5.63, 29.93], [2.77, -5.52, 29.51], [-1.82, -7.26, 28.57], [-2.83, -3.81, 28.83], [1.57, -7.34, 50.31], [4.1, -9.45, 50.31], [3.68, -7.02, 49.32], [1.99, -9.76, 49.32], [0.25, -0.94, 49.41], [0.64, -11.54, 48.47], [-0.13, -8.24, 48.47], [2.47, -9.72, 46.98], [3.2, -7.08, 46.98], [-0.62, -8.27, 46.12], [-4.06, -2.56, 46.12], [2.83, -8.4, 46.04], [1.55, -7.97, 45.09], [4.11, -8.82, 45.08], [-1.05, -8.81, 43.79], [1.56, -10.96, 43.79], [1.17, -8.52, 42.82], [4.5, -8.27, 42.82], [-2.33, -2.43, 42.82], [3.14, -10.05, 41.86], [2.53, -6.74, 41.86], [-0.05, -11.21, 40.54], [0.55, -8.56, 40.54], [1.91, -6.78, 39.58], [-1.42, -1.06, 39.58], [0.25, -9.89, 39.58], [-1.03, -9.47, 38.61], [1.53, -10.31, 38.6], [1.53, -7.32, 37.31], [4.14, -9.46, 37.31], [3.76, -7.03, 36.34], [1.91, -9.76, 36.34], [0.25, -0.94, 36.34], [0.55, -11.55, 35.38], [-0.05, -8.23, 35.38], [2.53, -9.72, 34.06], [3.13, -7.07, 34.06], [-0.71, -8.35, 33.07], [-3.99, -2.52, 33.09], [2.82, -8.39, 33.12], [1.49, -8.0, 32.19], [4.13, -8.77, 32.16], [-1.15, -9.09, 30.44], [1.52, -10.86, 30.61], [1.14, -8.39, 29.93], [4.36, -8.51, 29.88], [-2.35, -2.51, 29.75], [-1.8, -1.3, 28.73], [2.16, -6.77, 28.59]], "relaxed_positions_A": [[-0.13, -6.04, 7.29], [-1.68, -6.94, 9.24], [1.66, -7.0, 9.13], [1.73, -4.97, 10.23], [-0.02, -7.96, 10.37], [0.02, -5.95, 11.5], [3.41, -5.99, 11.45], [1.72, -6.96, 13.55], [-1.72, -6.96, 13.55], [0.0, -7.96, 15.65], [1.72, -4.97, 15.65], [-1.72, -8.95, 16.79], [0.0, -5.97, 16.79], [1.72, -6.96, 17.92], [-1.72, -6.96, 17.92], [1.72, -4.97, 20.02], [0.0, -7.96, 20.02], [-0.02, -5.99, 22.07], [-1.69, -8.94, 22.13], [-1.73, -6.98, 23.34], [1.73, -6.97, 23.21], [1.67, -5.01, 24.3], [0.07, -7.93, 24.39], [0.04, -5.99, 26.35], [-1.85, -3.06, 7.29], [-3.41, -3.95, 9.24], [-0.07, -4.01, 9.13], [0.0, -1.98, 10.23], [-1.74, -4.98, 10.37], [-1.7, -2.97, 11.5], [1.68, -3.0, 11.45], [0.0, -3.98, 13.55], [-3.45, -3.98, 13.55], [-1.72, -4.97, 15.65], [0.0, -1.99, 15.65], [-3.45, -5.97, 16.79], [-1.72, -2.98, 16.79], [0.0, -3.98, 17.92], [-3.45, -3.98, 17.92], [0.0, -1.99, 20.02], [-1.72, -4.97, 20.02], [-1.74, -3.0, 22.07], [-3.41, -5.96, 22.12], [-3.45, -3.99, 23.33], [0.01, -3.99, 23.2], [-0.04, -2.02, 24.27], [-1.66, -4.95, 24.37], [-1.6, -2.95, 26.28], [1.59, -9.03, 7.29], [0.04, -9.92, 9.24], [3.38, -9.98, 9.13], [3.45, -7.95, 10.23], [1.71, -10.95, 10.37], [1.74, -8.94, 11.5], [5.13, -8.97, 11.45], [3.45, -9.95, 13.55], [0.0, -9.95, 13.55], [1.72, -10.94, 15.65], [3.45, -7.96, 15.65], [0.0, -11.94, 16.79], [1.72, -8.95, 16.79], [3.45, -9.95, 17.92], [0.0, -9.95, 17.92], [3.45, -7.96, 20.02], [1.72, -10.94, 20.02], [1.7, -8.97, 22.07], [0.04, -11.92, 22.12], [0.0, -9.96, 23.35], [3.46, -9.95, 23.19], [3.41, -7.99, 24.28], [1.8, -10.91, 24.38], [1.96, -8.84, 26.36], [-3.62, -4.36, 50.27], [-1.09, -6.47, 50.27], [-1.51, -4.04, 49.28], [1.97, -3.79, 49.28], [0.23, -6.9, 49.37], [0.62, -5.57, 48.43], [-0.15, -2.27, 48.43], [-2.71, -6.73, 46.94], [-1.99, -4.1, 46.94], [-0.63, -2.3, 46.08], [1.09, -5.54, 46.08], [-2.35, -5.41, 46.0], [-3.63, -4.99, 45.05], [-1.07, -5.83, 45.04], [-1.07, -2.85, 43.75], [1.54, -4.99, 43.75], [1.16, -2.55, 42.78], [-0.69, -5.29, 42.78], [2.82, -5.41, 42.78], [-2.05, -7.07, 41.82], [-2.65, -3.75, 41.82], [-0.07, -5.25, 40.5], [0.53, -2.59, 40.5], [-3.27, -3.79, 39.54], [-1.43, -7.03, 39.54], [0.23, -3.92, 39.54], [-1.05, -3.5, 38.57], [1.51, -4.34, 38.56], [-3.65, -4.34, 37.27], [-1.04, -6.48, 37.27], [-1.43, -4.05, 36.3], [1.9, -3.79, 36.3], [0.24, -6.9, 36.3], [0.54, -5.58, 35.34], [-0.07, -2.26, 35.34], [-2.65, -6.74, 34.02], [-2.05, -4.09, 34.02], [-0.69, -2.32, 33.05], [1.23, -5.45, 32.98], [-2.33, -5.41, 33.08], [-3.62, -5.02, 32.12], [-0.99, -5.83, 32.17], [-1.1, -2.97, 30.72], [1.49, -4.91, 30.46], [1.14, -2.53, 29.86], [-0.79, -5.57, 29.89], [2.75, -5.5, 29.51], [-1.83, -7.24, 28.59], [-2.83, -3.8, 28.83], [1.55, -7.34, 50.27], [4.08, -9.45, 50.27], [3.66, -7.02, 49.28], [1.97, -9.76, 49.28], [0.23, -0.94, 49.37], [0.62, -11.54, 48.43], [-0.15, -8.24, 48.43], [2.46, -9.72, 46.94], [3.18, -7.08, 46.94], [-0.63, -8.27, 46.08], [-4.08, -2.56, 46.08], [2.82, -8.4, 46.0], [1.53, -7.97, 45.05], [4.1, -8.81, 45.04], [-1.07, -8.81, 43.75], [1.54, -10.95, 43.75], [1.16, -8.52, 42.78], [4.48, -8.27, 42.78], [-2.35, -2.43, 42.78], [3.12, -10.05, 41.82], [2.52, -6.74, 41.82], [-0.07, -11.21, 40.5], [0.53, -8.56, 40.5], [1.9, -6.78, 39.54], [-1.43, -1.06, 39.54], [0.23, -9.89, 39.54], [-1.05, -9.46, 38.57], [1.51, -10.31, 38.56], [1.52, -7.32, 37.27], [4.12, -9.46, 37.27], [3.74, -7.03, 36.3], [1.9, -9.76, 36.3], [0.24, -0.93, 36.3], [0.54, -11.54, 35.34], [-0.07, -8.23, 35.34], [2.52, -9.72, 34.02], [3.12, -7.07, 34.02], [-0.75, -8.35, 32.99], [-3.99, -2.52, 33.03], [2.8, -8.39, 33.08], [1.47, -7.99, 32.16], [4.12, -8.79, 32.13], [-1.17, -9.09, 30.46], [1.49, -10.87, 30.62], [1.07, -8.38, 29.91], [4.4, -8.49, 29.84], [-2.37, -2.49, 29.75], [-1.86, -1.27, 28.74], [2.14, -6.75, 28.59]], "largest_force_eV_per_A": 0.026}, "notes_on_the_results": {"warnings": ["Alone, the slab of RbHoO₂ has states deep in its gap, as a face that isn't fully reconstructed does. Its bare levels, the dipole and the work may therefore be far from a real surface's, and so may the line-up where the crystals hardly bond.", "In r²SCAN's narrower gaps the two crystals' bands overlap, so charge that passes between them may make the offsets too small."]}, "run_times": ["structure search with the learned potential PET-MAD and D3 (170 atoms): 233 s on 16 vCPUs (Intel Xeon).", "r²SCAN+rVV10 potentials and edges of a bulk crystal in our DFT code, 2 runs (4 to 14 atoms): 5 to 7 s each on 16 vCPUs (AMD EPYC).", "HSE06 band edges of a bulk crystal in our DFT code (4 atoms): 18 s on 16 vCPUs (AMD EPYC).", "HSE06 band edges of a bulk crystal in our DFT code (14 atoms): 20 s on 16 vCPUs (AMD EPYC).", "r²SCAN+rVV10 relaxation of a slab in our DFT code, 3 runs (72 to 170 atoms): 67 to 800 s each on 16 vCPUs (AMD EPYC).", "r²SCAN+rVV10 single point of a slab in our DFT code, 3 runs (72 to 170 atoms): 40 to 318 s each on 16 vCPUs (AMD EPYC, Intel Xeon)."]}